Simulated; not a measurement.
{"material": "Cmc2₁ WP₂(111) on F-43m AlAs(110)", "family": "metals on semiconductors and insulators", "design": {"substrate": "AlAs", "film": "WP2", "fit": 1}, "method": "One abrupt interface between two stoichiometric slabs in vacuum, at 0 K, with the film strained to the substrate. Indices are on the axes of each space group's standard setting. Each crystal was relaxed beforehand in r²SCAN+rVV10 in VASP. The learned potential PET-MAD ranked its faces and endings, and with D3 chose the arrangement, and but for magnetic metals and some other magnets set the film's thinning and inner displacements and each slab's far face, which DFT holds as they are. r²SCAN+rVV10 in our DFT code (PAW, 480 eV, dipole correction) relaxed up to 6 Å on each side of the interface, and the same atoms of each slab alone, for up to three pairs of endings. The values are those of the pair with the highest work of separation less the cost of its two cuts, which is the potential's less what the bare slabs gain in DFT. Band edges are those of the unstrained bulk crystals in HSE06, plus any spin–orbit shift from r²SCAN in VASP, lined up by the atoms' potentials in each slab's middle, and followed to the interface along any field there.", "check_against_measurements": {"summary": "The barriers were compared with published measurements on 249 pairs, whatever face was measured and with a pair's two barriers related by its measured gap, and were 0.45 eV off for electrons and 0.53 for holes (root mean square), with the largest misses on wide gaps. Their differences between two substrates under one metal beat predicting none, though for electrons only narrowly without the gaps of over 5 eV, but those between two metals on one substrate didn't: they were 0.44 eV off against 0.38, though 70% of those measured at 0.2 eV or more had the right sign. The works were compared with those of 62 pairs, mostly from liquid drops on ceramics or glass and then raised by 28% (the median by which the solid metals' calculated surface energies exceed their liquids' measured surface tensions), and were 0.76 J/m² too high on average, most of all on nitrides, SiC and diamond, and their differences were worse than predicting none (1.04 against 0.54 J/m²). The dipole is unchecked. Where two metals' barriers were calculated to differ by 0.65 eV or more, the measured difference was typically a third of that, so a ranking of metals is the calculation's, and may not hold in real contacts. The 25 electron barriers that were calculated at 0.6 eV or less, with 1.5 eV or more for holes, were 0.5 eV too low on average. About a fifth of the library was added after this comparison: most of its magnets, ordered alloys and semimetals, every crystal of over 24 atoms, and those with Pr, Nd or a noble gas. Eleven electron barriers with those metals, seven of them Cr's, were then 0.77 eV off, or 0.43 without Cr on BN, which was 2.2 eV too low. Three more were stopped unfinished.", "properties": {"electron barrier": {"bar": "missed, with an error in a change of substrate of 0.63 eV, against a bar of 0.40 and 1.31 for predicting no change", "least_change_taken_as_resolved": "0.65 eV"}, "hole barrier": {"bar": "missed, with an error in a change of substrate of 0.80 eV, against a bar of 0.40 and 1.71 for predicting no change", "least_change_taken_as_resolved": "0.8 eV"}}, "failed": {"a barrier's change between two metals on one substrate": "an error of 0.44 eV, against a bar of 0.40 and 0.38 for predicting no change", "work of separation": "an error in a change of 1.04 J/m², against a bar of 0.45 and 0.54 for predicting no change"}}, "known_limit": "Against measurements of liquid metals on crystals with a gap, this method's works of separation did worse than predicting no change. They are those of ideal, clean faces, and can be many times the measured ones, above all on diamond, SiC and nitrides. Our DFT code often warns that a k-mesh, which is shifted off Γ, lacks the crystal's symmetry. For 107 bulk crystals with that warning, the HSE06 gaps were within 0.1 eV of VASP's. Its effect on the slabs is untested.", "warnings": ["Nothing tests how far the two crystals would react in time, or whether this interface could be grown. Other faces, endings or oxygen contents can give very different values."], "substrate": {"formula": "AlAs", "space_group": "F-43m", "lattice_lengths_A": [5.667, 5.667, 5.667], "face": "(110)", "cells_in_the_ending": 1, "outer_planes_before_relaxing": "AlAs, AlAs at 2.0 Å", "on_the_relaxed_bare_face": "each element's outermost atom lies at a depth of 0.0 Å for As and 0.7 Å for Al", "hse06_gap_eV": 1.98, "r2scan_rvv10_gap_without_spin_orbit_coupling_eV": 1.76, "spin_orbit_coupling_included": true, "bare_ionisation_energy_eV": 5.74, "bare_electron_affinity_eV": 3.76}, "film": {"formula": "WP2", "space_group": "Cmc2_1", "lattice_lengths_A": [3.172, 11.144, 4.972], "face": "(111)", "cells_in_the_ending": 1, "outer_planes_before_relaxing": "P, W at 0.4 Å, WP₂ at 1.1 Å, P at 1.4 Å", "on_the_relaxed_bare_face": "each element's outermost atom lies at a depth of 0.0 Å for P and 0.6 Å for W", "note": "The lattice lengths are the unstrained crystal's, and the bare levels the strained film's.", "bare_work_function_eV": 4.63}, "fit": "4 cells of WP₂(111) on 6 of AlAs(110), with [01-1] along [1-1-4], in 136.3 Å² and 228 atoms; the film is strained by +2.3% and −1.5% in the plane and +0.0% along its normal", "values": {"electron_barrier_eV": 1.04, "hole_barrier_eV": 0.94, "work_of_separation_J_per_m2": 1.26, "shortest_distance_across_A": 2.47, "interface_dipole_eV": -0.16}, "standard_errors": {}, "definitions": {"electron_barrier_eV": "The substrate's conduction edge less the Fermi level.", "hole_barrier_eV": "The Fermi level less the substrate's valence edge.", "work_of_separation_J_per_m2": "The energy to part the interface into two relaxed slabs, with the film still strained.", "shortest_distance_across_A": "The shortest distance between an atom of the substrate and one of the film.", "interface_dipole_eV": "How far joining raises the film's levels against the substrate's, from where a common vacuum level puts them."}, "search": ["the learned potential PET-MAD, with D3's dispersion, relaxed 32 placings, and has a work of separation of 1.31 J/m² for this one", "AlAs ends, before relaxing and in one cell of its face, in AlAs, AlAs at 2.0 Å", "WP₂ ends, before relaxing and in one cell of its face, in P, W at 0.4 Å, WP₂ at 1.1 Å, P at 1.4 Å"], "other_endings": [], "bonding": "shortest distance across 2.47 Å (P–Al, the film's atom first); contacts within 1.17 times their covalent radii and 0.7 Å of both atoms' shortest: P–Al 1.5 per nm² at 2.47–2.56 Å, P–As 0.7 per nm² at 2.62 Å, W–As 5.9 per nm² at 2.67–2.92 Å, W–Al 4.4 per nm² at 2.70–3.16 Å", "structure": {"cell_A": [[4.007, 11.334, 0.0], [-12.022, 0.0, 0.0], [0.0, 0.0, 43.2]], "symbols": "Al As Al As Al As Al As Al As Al As Al As Al As Al As Al As Al As Al As Al As Al As Al As Al As Al As Al As Al As Al As Al As Al As Al As Al As Al As Al As Al As Al As Al As Al As Al As Al As Al As Al As Al As Al As Al As Al As Al As Al As Al As Al As Al As Al As Al As Al As Al As Al As Al As Al As Al As Al As Al As Al As P W P P W P P W P P W P P W P P W P P W P P W P P W P P W P P W P P W P P W P P W P P W P P W P P W P P W P P W P P W P P W P P W P P W P P W P P W P P W P P W P P W P P W P P W P P W P P W P P W P P W P P W P P W P P W P P W P P W P P W P", "substrate_atoms": 108, "positions_from_the_learned_potential_A": [[-4.01, 10.91, 7.66], [-6.01, 4.08, 6.98], [-6.01, 2.85, 9.1], [-8.02, 1.43, 9.22], [-4.01, 11.32, 11.22], [-6.01, 4.22, 11.18], [-6.01, 2.83, 13.2], [-8.01, 1.42, 13.2], [-8.01, 0.0, 15.21], [-6.01, 4.25, 15.21], [-6.01, 2.83, 17.21], [-8.01, 1.42, 17.21], [-4.03, 11.32, 19.19], [-6.05, 4.27, 19.16], [-6.0, 2.7, 21.01], [-8.05, 1.36, 21.19], [-8.63, 0.27, 23.39], [-5.35, 3.9, 23.01], [-8.02, 5.24, 7.66], [-6.01, 9.75, 6.98], [-6.01, 8.52, 9.1], [-8.02, 7.09, 9.22], [-8.01, 5.65, 11.22], [-6.01, 9.89, 11.18], [-6.01, 8.5, 13.2], [-8.01, 7.08, 13.2], [-8.01, 5.67, 15.21], [-6.01, 9.92, 15.21], [-6.01, 8.5, 17.21], [-8.01, 7.08, 17.21], [-8.07, 5.65, 19.21], [-6.08, 10.0, 19.12], [-6.09, 8.41, 20.93], [-8.01, 6.93, 21.31], [-7.25, 5.6, 23.39], [-6.04, 9.62, 22.98], [-0.0, 10.91, 7.66], [-2.01, 4.08, 6.98], [-2.0, 2.85, 9.1], [-4.01, 1.43, 9.22], [0.0, 11.32, 11.22], [-2.0, 4.22, 11.18], [-2.0, 2.83, 13.2], [-4.01, 1.42, 13.2], [-4.01, 0.0, 15.21], [-2.0, 4.25, 15.21], [-2.0, 2.83, 17.21], [-4.01, 1.42, 17.21], [0.09, 11.27, 19.15], [-1.98, 4.17, 19.31], [-2.03, 2.87, 21.53], [-3.96, 1.4, 21.06], [-4.41, 0.38, 23.22], [-2.01, 4.95, 23.1], [-4.01, 5.24, 7.66], [-2.01, 9.75, 6.98], [-2.0, 8.52, 9.1], [-4.01, 7.09, 9.22], [-4.01, 5.65, 11.22], [-2.0, 9.89, 11.18], [-2.0, 8.5, 13.2], [-4.01, 7.08, 13.2], [-4.01, 5.67, 15.21], [-2.0, 9.92, 15.21], [-2.0, 8.5, 17.21], [-4.01, 7.08, 17.21], [-3.96, 5.58, 19.14], [-1.99, 9.97, 19.18], [-2.1, 8.54, 21.14], [-4.05, 7.12, 20.98], [-4.24, 6.14, 23.19], [-2.49, 10.2, 23.05], [-8.02, 10.91, 7.66], [-10.02, 4.08, 6.98], [-10.02, 2.85, 9.1], [-0.0, 1.43, 9.22], [-8.01, 11.32, 11.22], [-10.02, 4.22, 11.18], [-10.02, 2.83, 13.2], [0.0, 1.42, 13.2], [0.0, 0.0, 15.21], [-10.02, 4.25, 15.21], [-10.02, 2.83, 17.21], [0.0, 1.42, 17.21], [-0.04, 0.1, 19.28], [-10.07, 4.25, 19.23], [-9.97, 2.85, 21.26], [-0.01, 1.44, 21.4], [-11.69, 0.11, 23.53], [-9.89, 4.29, 23.3], [-0.0, 5.24, 7.66], [2.0, 9.75, 6.98], [2.0, 8.52, 9.1], [-0.0, 7.09, 9.22], [0.0, 5.65, 11.22], [2.0, 9.89, 11.18], [2.0, 8.5, 13.2], [0.0, 7.08, 13.2], [-0.0, 5.67, 15.21], [2.0, 9.92, 15.21], [2.0, 8.5, 17.21], [0.0, 7.08, 17.21], [-0.04, 5.69, 19.23], [2.09, 9.87, 19.27], [2.07, 8.53, 21.37], [-0.0, 7.23, 21.16], [0.25, 6.04, 23.28], [1.34, 9.93, 23.33], [-4.43, 2.57, 36.22], [-2.29, 1.38, 35.86], [-2.42, 9.21, 36.02], [-5.81, 0.9, 35.93], [-0.36, 10.28, 35.22], [2.09, 10.48, 35.05], [-2.7, 1.99, 33.67], [-6.55, 0.68, 33.5], [-5.76, 3.03, 33.46], [-4.06, 0.38, 33.24], [1.37, 9.73, 32.67], [-2.16, 9.9, 32.32], [-6.98, 1.36, 31.12], [-4.84, 0.1, 30.9], [-4.03, 2.42, 30.86], [1.66, 11.1, 30.66], [-7.93, 3.45, 30.09], [-0.43, 9.3, 29.74], [-5.26, 0.76, 28.55], [0.9, 10.83, 28.32], [-2.3, 1.81, 28.29], [-2.61, 10.5, 28.06], [-6.22, 2.83, 27.56], [-3.7, 3.03, 27.16], [-3.56, 0.22, 25.92], [-3.33, 10.23, 25.74], [-6.6, 1.25, 25.6], [-0.9, 9.87, 25.58], [-4.51, 2.34, 25.04], [-8.06, 2.44, 24.47], [-10.44, 2.57, 36.22], [-8.3, 1.38, 35.86], [-8.43, 9.21, 36.02], [0.2, 0.9, 35.93], [-6.37, 10.28, 35.22], [-3.92, 10.48, 35.05], [-8.71, 1.99, 33.67], [-0.54, 0.68, 33.5], [0.25, 3.03, 33.46], [-10.07, 0.38, 33.24], [-4.64, 9.73, 32.67], [-8.17, 9.9, 32.32], [-0.97, 1.36, 31.12], [-10.85, 0.1, 30.9], [-10.04, 2.42, 30.86], [-4.35, 11.1, 30.66], [-1.92, 3.45, 30.09], [-6.44, 9.29, 29.72], [-11.26, 0.74, 28.52], [-5.1, 10.81, 28.3], [-8.32, 1.81, 28.28], [3.39, 10.5, 28.04], [-0.2, 2.81, 27.51], [-9.74, 2.99, 27.15], [-9.58, 0.13, 25.9], [2.66, 10.24, 25.66], [-0.67, 1.34, 25.45], [-6.96, 9.81, 25.53], [-10.45, 2.3, 25.01], [-2.25, 2.59, 24.25], [0.58, 8.23, 36.22], [-9.3, 7.05, 35.86], [-1.41, 3.55, 36.02], [-0.8, 6.56, 35.93], [0.64, 4.62, 35.22], [-8.93, 4.82, 35.05], [2.31, 7.66, 33.67], [-1.54, 6.35, 33.5], [-0.76, 8.7, 33.46], [0.95, 6.04, 33.24], [-9.65, 4.06, 32.67], [-1.16, 4.23, 32.32], [-1.98, 7.02, 31.12], [0.17, 5.77, 30.9], [0.98, 8.09, 30.86], [-9.36, 5.44, 30.66], [-2.92, 9.12, 30.09], [0.56, 3.63, 29.73], [-0.24, 6.42, 28.54], [-10.12, 5.14, 28.3], [-9.3, 7.48, 28.29], [-1.6, 4.83, 28.04], [-1.18, 8.49, 27.55], [1.33, 8.7, 27.18], [1.42, 5.84, 25.93], [-2.36, 4.56, 25.72], [-1.56, 6.97, 25.51], [0.06, 4.16, 25.53], [0.6, 8.03, 25.07], [-3.08, 8.2, 24.4], [-5.43, 8.23, 36.22], [-3.29, 7.05, 35.86], [-7.42, 3.55, 36.02], [-6.81, 6.56, 35.93], [-5.37, 4.62, 35.22], [-2.92, 4.82, 35.05], [-3.7, 7.66, 33.67], [-7.55, 6.35, 33.5], [-6.77, 8.7, 33.46], [-5.06, 6.04, 33.24], [-3.64, 4.06, 32.67], [-7.17, 4.23, 32.32], [-7.99, 7.02, 31.12], [-5.84, 5.77, 30.9], [-5.04, 8.09, 30.86], [-3.35, 5.44, 30.66], [3.09, 9.12, 30.09], [-5.44, 3.63, 29.74], [-6.26, 6.41, 28.52], [-4.11, 5.16, 28.31], [-3.3, 7.48, 28.27], [-7.64, 4.83, 28.05], [-7.21, 8.48, 27.53], [-4.7, 8.67, 27.14], [-4.57, 5.82, 25.88], [-8.43, 4.53, 25.67], [-7.63, 6.91, 25.52], [-6.0, 4.21, 25.57], [-5.44, 7.97, 24.98], [-9.1, 8.13, 24.42]], "relaxed_positions_A": [[-4.01, 10.91, 7.66], [-6.01, 4.08, 6.98], [-6.01, 2.85, 9.1], [-8.02, 1.43, 9.22], [-4.01, 11.32, 11.22], [-6.01, 4.22, 11.18], [-6.01, 2.83, 13.2], [-8.01, 1.42, 13.2], [-8.01, 0.0, 15.21], [-6.01, 4.25, 15.21], [-6.01, 2.83, 17.21], [-8.01, 1.42, 17.21], [-4.03, 11.31, 19.19], [-6.03, 4.27, 19.18], [-5.95, 2.71, 21.05], [-8.02, 1.39, 21.16], [-8.48, 0.26, 23.32], [-5.41, 3.92, 23.09], [-8.02, 5.24, 7.66], [-6.01, 9.75, 6.98], [-6.01, 8.52, 9.1], [-8.02, 7.09, 9.22], [-8.01, 5.65, 11.22], [-6.01, 9.89, 11.18], [-6.01, 8.5, 13.2], [-8.01, 7.08, 13.2], [-8.01, 5.67, 15.21], [-6.01, 9.92, 15.21], [-6.01, 8.5, 17.21], [-8.01, 7.08, 17.21], [-8.05, 5.67, 19.24], [-6.07, 9.95, 19.17], [-6.1, 8.39, 21.04], [-8.03, 6.91, 21.39], [-7.51, 5.28, 23.3], [-6.01, 9.65, 23.08], [-0.0, 10.91, 7.66], [-2.01, 4.08, 6.98], [-2.0, 2.85, 9.1], [-4.01, 1.43, 9.22], [0.0, 11.32, 11.22], [-2.0, 4.22, 11.18], [-2.0, 2.83, 13.2], [-4.01, 1.42, 13.2], [-4.01, 0.0, 15.21], [-2.0, 4.25, 15.21], [-2.0, 2.83, 17.21], [-4.01, 1.42, 17.21], [0.08, 11.28, 19.18], [-1.98, 4.22, 19.26], [-2.01, 2.94, 21.4], [-3.92, 1.38, 21.12], [-4.32, 0.31, 23.29], [-1.9, 4.83, 23.16], [-4.01, 5.24, 7.66], [-2.01, 9.75, 6.98], [-2.0, 8.52, 9.1], [-4.01, 7.09, 9.22], [-4.01, 5.65, 11.22], [-2.0, 9.89, 11.18], [-2.0, 8.5, 13.2], [-4.01, 7.08, 13.2], [-4.01, 5.67, 15.21], [-2.0, 9.92, 15.21], [-2.0, 8.5, 17.21], [-4.01, 7.08, 17.21], [-3.98, 5.62, 19.17], [-1.99, 9.95, 19.2], [-2.09, 8.54, 21.2], [-4.05, 7.11, 21.07], [-4.09, 6.02, 23.26], [-2.4, 10.2, 23.13], [-8.02, 10.91, 7.66], [-10.02, 4.08, 6.98], [-10.02, 2.85, 9.1], [-0.0, 1.43, 9.22], [-8.01, 11.32, 11.22], [-10.02, 4.22, 11.18], [-10.02, 2.83, 13.2], [0.0, 1.42, 13.2], [0.0, 0.0, 15.21], [-10.02, 4.25, 15.21], [-10.02, 2.83, 17.21], [0.0, 1.42, 17.21], [-0.03, 0.07, 19.26], [-10.06, 4.27, 19.22], [-9.97, 2.85, 21.21], [-0.01, 1.46, 21.34], [-11.45, 0.33, 23.48], [-9.94, 4.19, 23.34], [-0.0, 5.24, 7.66], [2.0, 9.75, 6.98], [2.0, 8.52, 9.1], [-0.0, 7.09, 9.22], [0.0, 5.65, 11.22], [2.0, 9.89, 11.18], [2.0, 8.5, 13.2], [0.0, 7.08, 13.2], [0.0, 5.67, 15.21], [2.0, 9.92, 15.21], [2.0, 8.5, 17.21], [0.0, 7.08, 17.21], [-0.03, 5.71, 19.23], [2.08, 9.87, 19.26], [2.06, 8.55, 21.36], [0.01, 7.22, 21.16], [0.27, 6.06, 23.31], [1.47, 9.85, 23.42], [-4.47, 2.55, 36.37], [-2.33, 1.37, 36.01], [-2.46, 9.2, 36.17], [-5.85, 0.89, 36.08], [-0.4, 10.27, 35.37], [2.05, 10.47, 35.2], [-2.74, 1.98, 33.82], [-6.59, 0.67, 33.64], [-5.81, 3.02, 33.61], [-4.1, 0.37, 33.38], [1.33, 9.72, 32.82], [-2.2, 9.89, 32.46], [-7.03, 1.35, 31.27], [-4.88, 0.09, 31.05], [-4.08, 2.41, 31.01], [1.62, 11.09, 30.81], [-7.97, 3.44, 30.24], [-0.48, 9.28, 29.88], [-5.28, 0.73, 28.68], [0.88, 10.8, 28.47], [-2.33, 1.79, 28.42], [-2.63, 10.47, 28.19], [-6.23, 2.83, 27.67], [-3.71, 3.0, 27.28], [-3.56, 0.16, 26.04], [-3.3, 10.18, 25.89], [-6.57, 1.19, 25.75], [-0.88, 9.8, 25.66], [-4.47, 2.28, 25.14], [-8.01, 2.34, 24.55], [-10.48, 2.55, 36.37], [-8.34, 1.37, 36.01], [-8.47, 9.2, 36.17], [0.16, 0.89, 36.08], [-6.41, 10.27, 35.37], [-3.96, 10.47, 35.2], [-8.75, 1.98, 33.82], [-0.58, 0.67, 33.64], [0.21, 3.02, 33.61], [-10.11, 0.37, 33.38], [-4.68, 9.72, 32.82], [-8.22, 9.89, 32.46], [-1.02, 1.35, 31.27], [-10.89, 0.09, 31.05], [-10.09, 2.41, 31.01], [-4.39, 11.09, 30.81], [-1.96, 3.44, 30.24], [-6.49, 9.28, 29.86], [-11.29, 0.72, 28.66], [-5.12, 10.78, 28.44], [-8.34, 1.78, 28.42], [3.37, 10.47, 28.19], [-0.21, 2.8, 27.63], [-9.74, 2.94, 27.27], [-9.54, 0.1, 25.99], [2.67, 10.17, 25.83], [-0.61, 1.22, 25.57], [-6.93, 9.81, 25.61], [-10.41, 2.26, 25.12], [-2.22, 2.48, 24.61], [0.54, 8.22, 36.37], [-9.35, 7.04, 36.01], [-1.45, 3.53, 36.17], [-0.84, 6.55, 36.08], [0.6, 4.6, 35.37], [-8.97, 4.8, 35.2], [2.27, 7.65, 33.82], [-1.58, 6.34, 33.64], [-0.8, 8.69, 33.61], [0.91, 6.03, 33.38], [-9.69, 4.05, 32.82], [-1.2, 4.22, 32.46], [-2.02, 7.01, 31.27], [0.13, 5.76, 31.05], [0.93, 8.08, 31.01], [-9.4, 5.42, 30.81], [-2.96, 9.11, 30.24], [0.53, 3.61, 29.87], [-0.27, 6.39, 28.67], [-10.13, 5.11, 28.45], [-9.32, 7.44, 28.42], [-1.62, 4.8, 28.18], [-1.2, 8.48, 27.67], [1.32, 8.66, 27.31], [1.44, 5.79, 26.07], [-2.32, 4.52, 25.85], [-1.5, 6.89, 25.65], [0.09, 4.11, 25.63], [0.65, 7.96, 25.19], [-3.07, 8.15, 24.62], [-5.47, 8.22, 36.37], [-3.33, 7.04, 36.01], [-7.47, 3.53, 36.17], [-6.85, 6.55, 36.08], [-5.41, 4.6, 35.37], [-2.96, 4.8, 35.2], [-3.74, 7.65, 33.82], [-7.6, 6.34, 33.64], [-6.81, 8.69, 33.61], [-5.1, 6.03, 33.38], [-3.68, 4.05, 32.82], [-7.21, 4.22, 32.46], [-8.03, 7.01, 31.27], [-5.88, 5.76, 31.05], [-5.08, 8.08, 31.01], [-3.39, 5.42, 30.81], [3.05, 9.11, 30.24], [-5.48, 3.61, 29.87], [-6.28, 6.39, 28.65], [-4.12, 5.12, 28.45], [-3.31, 7.45, 28.41], [-7.66, 4.8, 28.19], [-7.23, 8.49, 27.61], [-4.72, 8.64, 27.26], [-4.55, 5.8, 25.97], [-8.41, 4.47, 25.82], [-7.5, 6.76, 25.53], [-5.96, 4.19, 25.68], [-5.38, 7.95, 25.11], [-9.07, 8.04, 24.74]], "largest_force_eV_per_A": 0.047}, "run_times": ["structure search with the learned potential PET-MAD and D3 (228 atoms): 553 s on 16 vCPUs (AMD EPYC).", "r²SCAN+rVV10 potentials and edges of a bulk crystal in our DFT code (2 atoms): 4 s on 16 vCPUs (AMD EPYC).", "HSE06 band edges of a bulk crystal in our DFT code (2 atoms): 6 s on 16 vCPUs (AMD EPYC).", "r²SCAN+rVV10 relaxation of a slab in our DFT code, 3 runs (108 to 228 atoms): 122 to 1,363 s each on 16 vCPUs (AMD EPYC, Intel Xeon).", "r²SCAN+rVV10 single point of a slab in our DFT code (228 atoms): 1,042 s on 60 vCPUs (Intel Xeon).", "r²SCAN+rVV10 single point of a slab in our DFT code, 2 runs (108 to 120 atoms): 170 to 307 s each on 16 vCPUs (Intel Xeon)."]}